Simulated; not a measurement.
{"subject": "The ideal tensile strength of the Σ5 (210)[001] symmetric tilt boundary of Al (fcc), with Ga in place of Al", "series": ["Tensile strength of the Σ5 (210)[001] symmetric tilt boundary of Al (fcc) with guests, at 5.6 atoms per nm²", "Tensile strength of grain boundaries of Al (fcc) with Ga"], "method": "Plane-wave PAW DFT in VASP 6.6.1 (our patched build, which its runs name), at 0 K, without vibrations or spin–orbit coupling. A periodic bicrystal is stretched along its boundaries' normal, with its width held at the bulk's and no shear strain, and its atoms are relaxed at each step. The strength is the highest normal stress on that path. r²SCAN, PBEsol and RPBE each have a path of their own, on their own lattice and with their own random shaking. The cell is too small for a crack or a dislocation to start locally, so this is an ideal strength, far above a real one. The cell has 32 sites, is 4.0 Å across at its narrowest, and has two equivalent boundaries about 15 Å apart. Their starting form was proposed by a search on potentials, relaxed by DFT in our DFT code, and scaled to VASP's lattice. Strains count from that clean cell's height. Each boundary has one Ga atom for every 0.18 nm², started at the site that was lowest for it in a wider cell, though another may be lower at this coverage. Whether so much would gather there isn't tested. A large guest's path starts compressed, and that of a small one on a site may start stretched. The clean boundary is pulled in the same cell, which may be wider than its smallest repeat, and so weaker. The steps are of 3% strain, until the stress has fallen by a fifth, or for three steps after its highest. A bicrystal goes on past such a fall while it has slid more than it has opened, and for up to six steps after its highest while its stress is rising again. Two more, of 1.5% and 0.75%, then start from the highest point so far, and from any earlier peak that it fell a fifth from. Each step's start is shaken by 0.02 Å, and relaxed without symmetry, by an optimiser of ours, to 0.008 eV/Å, or until its stress is 30% under the highest. So a stress that is marked as not fully relaxed shows only where we stopped, and might have fallen to nothing. No test for saddles follows, and the highest point usually lies slightly past an instability. The datasets are Al and Ga_d, the cutoff is 450 eV, and the Gaussian smearing is 0.15 eV. The bicrystal's mesh is 12×10×2. Stresses are corrected for the basis's own (Pulay) stress, which was found from the bulk's energies, and is +0.0 GPa in r²SCAN. The k-points that are listed for the lattice's runs are counted before the crystal's symmetry reduced them. The paths have no spin.", "known_errors": "In our tests, other shaking and a finer k-mesh changed 15 strengths of six boundaries by a median 2%, but one by over 10% (Cu with Bi), and moved Cu's stresses before the peak by up to 9% of its strength, and Al's by about 5%. Merely rerunning an Ir boundary that rearranges changed its strength by up to 12%. Doubling the cell's narrow side lowered the strength of Mo's Σ5 (310) by 11%, and made the Σ3 (111) of Mo and W give way sooner too, but didn't change that of NiAl's Σ5 (310). A second code, our DFT code, with the unstretched cell's height and shear relaxed, gave seven r²SCAN strengths from 5% lower to 0.5% higher. ", "lab_check": "This sort passed its lab check, of the sign of a guest's effect in metals, but with no margin. By the median of two or three boundaries, r²SCAN had the right sign for 36 of 37 pairs of guest and metal that mechanical tests find embrittled, and for 4 of 6 that they find strengthened. Three of those six changes are within 2% of zero, and it wrongly has Th weaken Ir by about 30%. Two more pairs had too few values. Most of the measurements are loose, and the strengths' sizes are unchecked.", "the_clean_boundary": {"strain_percent_and_stress_GPa": {"r²SCAN": [[0.0], [6.0], [9.0, 8.4], [12.0, 9.5], [15.0, 10.3], [16.5, 10.7], [17.25, 10.8], [18.0, 6.5, "not fully relaxed"]], "PBEsol": [[0.0], [6.0], [9.0, 7.4], [12.0, 8.3], [15.0, 9.1], [18.0, 9.8], [21.0, 10.2], [24.0, 10.8], [27.0, 11.0], [27.75, 7.6, "not fully relaxed"], [28.5, 7.4, "not fully relaxed"], [30.0, 7.4, "not fully relaxed"]], "RPBE": [[0.0], [6.0], [9.0, 6.7], [12.0, 7.5], [15.0, 8.2], [18.0, 8.8], [21.0, 9.1], [22.5, 9.4], [23.25, 9.5], [24.0, 6.2, "not fully relaxed"]]}, "strength_GPa": {"r²SCAN": 10.8, "PBEsol": 11.0, "RPBE": 9.5}, "r²SCAN_at_the_highest_stress": {"mean_sideways_stress_GPa": 7.5, "shear_stress_on_the_plane_GPa": 0.0}, "r²SCAN_structures": {"most_stretched_bond": {"atoms": "Al–Al", "length_A": {"at_0_percent": 3.04, "at_the_highest_stress": 3.71}, "its_nearer_atom_from_a_boundary_A": 0.0}, "roomiest_hole": {"at_0_percent": {"radius_to_the_nearest_nucleus_A": 2.3, "that_atom's_first_distance_from_a_boundary_A": 0}, "at_the_highest_stress": {"radius_to_the_nearest_nucleus_A": 2.5, "that_atom's_first_distance_from_a_boundary_A": 1}, "at_18_percent_not_fully_relaxed": {"radius_to_the_nearest_nucleus_A": 3.2, "that_atom's_first_distance_from_a_boundary_A": 0}}, "largest_sideways_slip_between_neighbours_A": {"at_the_highest_stress": 0.2, "at_18_percent_not_fully_relaxed": 0.5}}}, "the_boundary_with_Ga": {"strain_percent_and_stress_GPa": {"r²SCAN": [[0.0, 0.3], [3.6], [6.0, 6.2], [9.0, 8.0], [9.75, 8.3], [10.5, 5.7], [12.0, 6.5], [15.0, "not fully relaxed"], [18.0, 5.2, "not fully relaxed"]], "PBEsol": [[0.0, 0.6], [3.4], [6.0, 5.6], [9.0, 7.4], [12.0, 8.2], [15.0, 8.8], [15.75, "not fully relaxed"], [16.5, 8.3], [18.0, 6.0, "not fully relaxed"], [21.0, 5.8, "not fully relaxed"]], "RPBE": [[0.0], [2.6], [6.0, 4.6], [9.0, 6.2], [9.75, 6.4], [10.5, 5.9], [12.0, 4.7], [15.0, "not fully relaxed"]]}, "strength_GPa": {"r²SCAN": 8.3, "PBEsol": 8.8, "RPBE": 6.4}, "r²SCAN_at_the_highest_stress": {"mean_sideways_stress_GPa": 4.8, "shear_stress_on_the_plane_GPa": 0.2}, "r²SCAN_structures": {"most_stretched_bond": {"atoms": "Al–Al", "length_A": {"at_0_percent": 3.07, "at_the_highest_stress": 3.72}, "its_nearer_atom_from_a_boundary_A": 0.0}, "roomiest_hole": {"at_0_percent": {"radius_to_the_nearest_nucleus_A": 2.3, "that_atom's_first_distance_from_a_boundary_A": 0}, "at_the_highest_stress": {"radius_to_the_nearest_nucleus_A": 2.5, "that_atom's_first_distance_from_a_boundary_A": 1}, "at_18_percent_not_fully_relaxed": {"radius_to_the_nearest_nucleus_A": 3.5, "that_atom's_first_distance_from_a_boundary_A": 0}}, "largest_sideways_slip_between_neighbours_A": {"at_the_highest_stress": 0.2, "at_18_percent_not_fully_relaxed": 2.8}}}, "result": {"strength_GPa": {"r²SCAN": 8.3, "PBEsol": 8.8, "RPBE": 6.4}, "change_from_the_clean_boundary_percent": {"r²SCAN": -23.1, "PBEsol": -19.3, "RPBE": -33.0}, "agreement": "The methods span 28% of the highest strength. In r²SCAN, PBEsol and RPBE it's weaker than the clean boundary."}, "structure": {"about": "The bicrystal at its highest stress, relaxed in r²SCAN, in Cartesian Å. Its boundaries began near 0.5 and 0.0 of its height.", "cell": [[3.989, 0.0, 0.0], [-1.994, 4.459, 0.0], [0.0, 0.0, 32.398]], "atoms": ["Al 1.99 1.06 32.14", "Al 0.00 1.80 2.29", "Al 2.00 0.00 3.29", "Al 2.00 2.66 4.26", "Al 0.01 0.90 5.22", "Al 0.01 3.59 6.18", "Al 2.00 1.81 7.13", "Al 0.01 0.02 8.10", "Al 0.01 2.70 9.06", "Al 2.00 0.92 10.01", "Al 2.00 3.61 10.97", "Al 0.01 1.84 11.93", "Al 0.01 4.51 12.90", "Al 2.00 2.70 13.91", "Al 0.00 3.40 16.44", "Al 0.00 0.80 17.60", "Al 2.00 2.62 18.51", "Al 0.00 4.42 19.48", "Al 0.00 1.75 20.46", "Al 1.99 3.53 21.42", "Al 1.99 0.86 22.37", "Al 0.00 2.66 23.33", "Al 0.00 0.00 24.29", "Al 1.99 1.80 25.26", "Al 0.00 3.59 26.21", "Al 0.00 0.92 27.16", "Al 1.99 2.71 28.12", "Al 1.99 0.04 29.10", "Al 0.00 1.83 30.07", "Al 1.99 3.66 30.98", "Ga 0.01 0.86 14.86", "Ga 2.00 3.65 1.32"]}, "run_times": ["r²SCAN stresses of the perfect crystal, for its lattice, in VASP (1 atoms): 55 s on 16 vCPUs (AMD EPYC).", "PBEsol stresses of the perfect crystal, for its lattice, in VASP (1 atoms): 21 s on 16 vCPUs (AMD EPYC).", "RPBE stresses of the perfect crystal, for its lattice, in VASP (1 atoms): 25 s on 16 vCPUs (Intel Xeon).", "r²SCAN relaxation in VASP, 18 runs (32 atoms): 599 to 9,624 s each on 32 vCPUs (AMD EPYC, Intel Xeon).", "PBEsol relaxation in VASP, 23 runs (32 atoms): 300 to 2,632 s each on 32 vCPUs (AMD EPYC, Intel Xeon).", "RPBE relaxation in VASP, 19 runs (32 atoms): 335 to 4,062 s each on 32 vCPUs (AMD EPYC, Intel Xeon)."]}